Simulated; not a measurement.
{"reaction": "Ir(acac)(CO)2 + NH3 → IrH(acac)(NH2)(CO)2", "what": "Oxidative addition in the gas: the metal inserts into the N–H bond of NH3.", "abbreviations": {"acac": "acetylacetonate, C5H7O2"}, "about": "One reaction of two uncharged molecules in the gas. The first is a precursor for atomic layer or chemical vapour deposition, a fragment of one or the product of its earlier exchanges, and the other a co-reactant, etchant, by-product or radical that it may meet. Such reactions run where doses overlap, and are only analogues of those on a surface. The reaction was listed by rule, so the same pair may react faster in another way, and its molecules may never have been made. Each is taken as a monomer, though some, such as BH3 and many of Al's, dimerise. Formulas show which atoms are joined, and no multiple bonds.", "method": {"program": "PySCF 2.15.1, in Gaussian basis sets with density fitting. Elements beyond Kr have scalar-relativistic core potentials, and lighter ones no relativity.", "search": "The learned potential OrbMol-v2 searched each molecule's shapes, conformers and spins. It sought the path from random guesses with the bonds half made, and by drawing the free molecules together, and followed each saddle down on both sides. Isomers of one complex are taken to interconvert freely.", "structures": "The lowest few forms of each molecule and the lowest path's saddles were relaxed in ωB97X-D3(BJ), in def2-TZVP with def2-SVP on C and H. So were that path's intermediates, and the reactants' complex and the deepest one where the potential binds them by over 34 kJ/mol, in one whole spin. That functional also gave the harmonic vibrations (by finite differences), the dipoles, the Mayer bond orders and the Hirshfeld charges, whose free atoms are spherical, spin-restricted Hartree–Fock ones.", "energies": "Single points on those structures in def2-TZVPD, with no counterpoise correction. ωB97M-V is the main method, and each molecule has the spin that is lowest in it. Open shells are unrestricted, and so is a singlet saddle, pair's complex or molecule with a partly filled d shell, where ωB97X-D3(BJ) finds that lower. Those states were tested for stability only in that functional, from which the others start. The d⁰ molecules of Cr, Ru and Os were tested too, unless a doubt says otherwise, but are taken as open shells only where all four functionals prefer that by 8 kJ/mol or more, since exact exchange favours it. Other singlet molecules are restricted and untested. r²SCAN has no exact exchange, and usually puts barriers too low. Spin–orbit coupling is left out, but for the levels of free O, OH and halogen atoms, which are from separate first-order PBE0 runs in our DFT code.", "thermal_terms": "Ideal gases at 1 bar, of rigid rotors with unscaled harmonic vibrations, each in one conformer. The entropy of modes under about 100 cm⁻¹ is damped by Grimme's formula. All the methods share these terms.", "rates": "Transition-state theory from the free reactants over each saddle, with Eckart's tunnelling. That is in series with their meeting, as hard spheres 5 Å across, and with the products' parting, by detailed balance with such a meeting (or for a single product, with its falling apart at kT/h). They're forward rates, in the limit of high pressure, with any complex in a steady state. An error of 10 kJ/mol changes one eightfold at 300 °C. The shared entropies' error can be tenfold too, and isn't in the spread."}, "known_errors": ["Against measurements on small molecules, ωB97M-V missed three of our five marks. Its reaction enthalpies are off by 7 kJ/mol on average (8%) in 27 cases with no transition metal, which passed, and by 20 (24%) in 14 with one, which missed. Its 16 rates of abstraction are off threefold on average, which passed. Its 12 other rates are off twentyfold, and their changes between like cases by 106%, which missed. The worst are its only two of transition metals: Ti(NMe2)4 with NH3 is ten million times too slow, for no known reason, and Fe(CO)4 with H2, which changes spin, 20,000 times too fast. Its 20 activation energies are off by 7 kJ/mol (42%), which missed. In that order CCSD(T), which lacks that Ti case, is off by 6%, 16%, elevenfold, eightfold and 21%. Four more cases have no calculated rate. Nearly all the rates are of silanes and germanes, and none is of Mo, W, Ru, Rh or Ir, nor of an exchange between centres, a silylation, an addition to an oxo or a transfer of O.", "In 47 random cases with a rate, most of them small, a separate search from other random starts gave one over ten times higher in 1 (2%), by 300,000 times, and over ten times lower in 2.", "DFT refines only the potential's lowest saddle for a stage, unless that fails. "], "molecules": {"Ir(acac)(CO)2": {"spin": "singlet", "charges_e": ["Ir +0.09"], "dipole_D": 4.24, "symmetry_number": 2}, "NH3": {"spin": "singlet", "reacting_bonds": ["N–H 1.01 Å, order 1.00"], "charges_e": ["N -0.33"], "dipole_D": 1.7, "symmetry_number": 3}, "IrH(acac)(NH2)(CO)2": {"search": "This form is from a further search, which made its ligands change places. It's 36 kJ/mol under the first search's in ωB97M-V, from which the path was sought.", "spin": "singlet", "reacting_bonds": ["Ir–N 2.03 Å, order 0.85", "Ir–H 1.57 Å, order 0.88"], "charges_e": ["Ir +0.26"], "dipole_D": 1.69, "symmetry_number": 1}}, "the_parted_bond_in_the_product": "N–H 2.57 Å, order 0.00", "reaction_enthalpy_at_298_K_kJ_mol": {"ωB97M-V": 54.5, "PW6B95-D3(BJ)": 69.4, "PBE0-D3(BJ)": 59.5, "r²SCAN-D4": 44.6, "range": "24.8 kJ/mol, 44% of their mean size", "signs": "agree"}, "of_which_zero_point_kJ_mol": 2.4, "reaction_entropy_at_298_K_J_mol_K": -141.7, "ωB97M-V_reaction_free_energy_at_1_bar_kJ_mol": {"100 °C": 107.6, "200 °C": 122.0, "300 °C": 136.2, "400 °C": 150.2}, "paths": [{"whole_spin": "singlet", "tries": 216, "path": "The lowest found. A lower one may exist.", "stages": [{"saddle_between": "the reactants' complex and the product, by descents on the potential, whose saddle is like this one", "imaginary_mode_cm-1": "1329i", "enthalpy_over_the_free_reactants_at_298_K_kJ_mol": {"ωB97M-V": 160.8, "PW6B95-D3(BJ)": 169.3, "PBE0-D3(BJ)": 156.5, "r²SCAN-D4": 143.8, "range": "25.5 kJ/mol, 16% of their mean size", "signs": "agree"}, "of_which_zero_point_kJ_mol": -7.5, "entropy_at_298_K_J_mol_K": -117.4, "parting": ["N–H 1.47 Å, order 0.33"], "forming": ["Ir–N 2.05 Å, order 0.68", "Ir–H 1.64 Å, order 0.63"], "charge_on_the_first_reactants_atoms_e": 0.01, "structure_Å": "Ir 0.00 0.00 0.00; C -3.73 -2.25 0.24; H -4.71 -2.21 -0.24; H -3.28 -3.24 0.09; H -3.84 -2.10 1.33; C -2.78 -1.20 -0.30; O -1.62 -1.25 0.25; C -3.23 -0.32 -1.28; H -4.26 -0.46 -1.61; C -2.46 0.68 -1.95; C -3.12 1.42 -3.10; H -2.86 2.49 -3.05; H -2.70 1.03 -4.05; H -4.21 1.30 -3.12; O -1.28 0.99 -1.69; C 1.55 1.00 -0.18; O 2.51 1.61 -0.32; C -0.62 1.09 1.42; O -0.99 1.68 2.33; N 0.76 -1.58 -1.07; H 1.60 -1.54 -1.62; H 0.08 -2.25 -1.40; H 0.90 -1.32 0.37"}]}], "rates": {"°C": [100, 200, 300, 400], "log10_rate_constant_cm3_per_molecule_and_s": {"ωB97M-V": [-34.5, -29.8, -26.7, -24.5], "PW6B95-D3(BJ)": [-35.7, -30.8, -27.5, -25.1], "PBE0-D3(BJ)": [-33.9, -29.4, -26.3, -24.1], "r²SCAN-D4": [-32.1, -28.0, -25.2, -23.2], "range": [3.6, 2.8, 2.3, 1.9]}, "ωB97M-V_log10_chance_per_collision": [-25.2, -20.6, -17.6, -15.3], "ωB97M-V_limited_at_300_°C_by": "a saddle", "ωB97M-V_tunnelling_factor_at_the_highest_saddle": [4.0, 2.2, 1.7, 1.4]}, "doubts": ["A single product has to lose its energy in collisions, so at a reactor's low pressure the rate can be far lower, or the product may fall apart in another way."], "run_times": ["search over shapes, conformers and spins, with the learned potential OrbMol-v2, 3 runs (4 to 23 atoms): 12 to 196 s each on 4 vCPUs (AMD EPYC).", "ωB97X-D3(BJ) relaxations and vibrations, and single points in four functionals, in PySCF, 4 runs (19 to 23 atoms): 1,615 to 3,555 s each on 16 vCPUs (AMD EPYC).", "ωB97X-D3(BJ) relaxations and vibrations, and single points in four functionals, in PySCF (4 atoms): 16 s on 4 vCPUs (AMD EPYC).", "search for a reaction's path, with the learned potential OrbMol-v2, 3 runs (23 atoms): 999 to 1,188 s each on 16 vCPUs (AMD EPYC).", "ωB97X-D3(BJ) saddle search and vibrations, and single points in four functionals, in PySCF (23 atoms): 2,004 s on 16 vCPUs (Intel Xeon).", "search for forms with the ligands in other places, with the learned potential OrbMol-v2 (23 atoms): 53 s on 4 vCPUs (Intel Xeon)."]}